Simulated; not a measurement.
{"series": "Adsorption of the compounds MCl4 on Si(111), with one OH on each top Si atom, beyond DFT", "what_changes": "the central atom M", "about": "These values are gathered from the members' own records, and the series may have further members that aren't given here. A pair of members is compared in the methods that have both. The methods disagree on it if two put it in opposite orders, each by more than any stated margin, and it's otherwise too close to tell if one is within that margin. Signs are counted likewise. A percentage is null where the mean size is within the margin. Agreement between methods doesn't show that they're right.", "quantities": [{"quantity": "adsorption energy, in eV", "methods_and_checks": ["Plane-wave PAW DFT, with one adsorbate in a periodic slab's cell. A learned potential proposed the poses, r²SCAN+rVV10 relaxed the best, and the other functionals took its lowest structure, which they relaxed again on metals and left as it was elsewhere, so another form may be lower in them. Each value is for the lowest structure found in which the adsorbate stays whole, counted from the clean slab and the free adsorbate, and is negative for binding. A member that reacted in every start, or in effect in its lowest structure, is missing. Reactions weren't searched for and no barrier was calculated, so a member with no remark on a lower product may be only metastable too. Members can also differ in their cell, as each one's coverage shows, and unlike surfaces in their slab's thickness and in how fully they're ended. The methods beyond DFT are single points on r²SCAN+rVV10's structures. The RPA takes the whole slab and PBEsol's orbitals, and rSE adds renormalised single excitations. A CCSD(T)-corrected value is RPA+rSE's on the slab, or failing that r²SCAN+rVV10's, plus CCSD(T)'s difference from it on a capped cluster."], "members": [{"member": "SiCl4", "note": "0.9 per nm²; hydrogen-bonded; in r²SCAN+rVV10 its class is unchecked against measurements; in CCSD(T) its class is unchecked against measurements", "CCSD(T)-corrected": -0.31, "RPA+rSE": -0.32, "RPA": -0.25, "r²SCAN+rVV10": -0.34, "rev-vdW-DF2": -0.3, "RPBE-D3": -0.33, "HSE06-D3": -0.4, "ωB97M-V": -0.35}, {"member": "HfCl4", "note": "0.9 per nm²; Hf bonded to the surface's O at 2.20 Å, hydrogen-bonded; in r²SCAN+rVV10 its class is unchecked against measurements; in RPA+rSE its class is unchecked against measurements", "RPA+rSE": -1.29, "RPA": -0.84, "r²SCAN+rVV10": -1.14, "rev-vdW-DF2": -0.95, "RPBE-D3": -0.63, "HSE06-D3": -1.16, "ωB97M-V": -1.23}], "agreement": {"margin": 0.05, "all methods": {"on_each_member's_sign": {"agree": 2, "disagree": 0}, "on_each_pair's_order": {"agree": 1, "disagree": 0}}, "RPA against RPA+rSE": {"on_each_member's_sign": {"agree": 2, "disagree": 0}, "on_each_pair's_order": {"agree": 1, "disagree": 0}, "mean_difference": 0.26, "mean_absolute_difference_as_percent_of_the_mean_size": 32.3, "mean_absolute_difference_in_changes_between_members_as_percent_of_their_mean_size": 39.2}, "r²SCAN+rVV10 against RPA+rSE": {"on_each_member's_sign": {"agree": 2, "disagree": 0}, "on_each_pair's_order": {"agree": 1, "disagree": 0}, "mean_difference": 0.065, "mean_absolute_difference_as_percent_of_the_mean_size": 10.6, "mean_absolute_difference_in_changes_between_members_as_percent_of_their_mean_size": 17.5}, "rev-vdW-DF2 against RPA+rSE": {"on_each_member's_sign": {"agree": 2, "disagree": 0}, "on_each_pair's_order": {"agree": 1, "disagree": 0}, "mean_difference": 0.18, "mean_absolute_difference_as_percent_of_the_mean_size": 22.4, "mean_absolute_difference_in_changes_between_members_as_percent_of_their_mean_size": 33.0}, "RPBE-D3 against RPA+rSE": {"on_each_member's_sign": {"agree": 2, "disagree": 0}, "on_each_pair's_order": {"agree": 1, "disagree": 0}, "mean_difference": 0.325, "mean_absolute_difference_as_percent_of_the_mean_size": 41.6, "mean_absolute_difference_in_changes_between_members_as_percent_of_their_mean_size": 69.1}, "HSE06-D3 against RPA+rSE": {"on_each_member's_sign": {"agree": 2, "disagree": 0}, "on_each_pair's_order": {"agree": 1, "disagree": 0}, "mean_difference": 0.025, "mean_absolute_difference_as_percent_of_the_mean_size": 13.0, "mean_absolute_difference_in_changes_between_members_as_percent_of_their_mean_size": 21.6}, "ωB97M-V against RPA+rSE": {"on_each_member's_sign": {"agree": 2, "disagree": 0}, "on_each_pair's_order": {"agree": 1, "disagree": 0}, "mean_difference": 0.015, "mean_absolute_difference_as_percent_of_the_mean_size": 5.6, "mean_absolute_difference_in_changes_between_members_as_percent_of_their_mean_size": 9.3}}}]}